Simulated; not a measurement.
{"material": "P-4m2 InGaSb₂(001) [zincblende (100)] on I-4 InPS₄(100)", "family": "junctions of semiconductors and insulators", "design": {"substrate": "InPS4", "film": "InGaSb2", "fit": 1}, "method": "One abrupt interface between two stoichiometric slabs in vacuum, at 0 K, with the film strained to the substrate. Indices are on the axes of each space group's standard setting. Each crystal was relaxed beforehand in r²SCAN+rVV10 in VASP. The learned potential PET-MAD ranked its faces and endings, and with D3 chose the arrangement, and but for magnetic metals and some other magnets set the film's thinning and inner displacements and each slab's far face, which DFT holds as they are. r²SCAN+rVV10 in our DFT code (PAW, 480 eV, dipole correction) relaxed up to 6 Å on each side of the interface, and the same atoms of each slab alone, for up to three pairs of endings. The values are those of the pair with the highest work of separation less the cost of its two cuts, which is the potential's less what the bare slabs gain in DFT. Band edges are those of the unstrained bulk crystals in HSE06, plus any spin–orbit shift from r²SCAN in VASP, lined up by the atoms' potentials in each slab's middle, and followed to the interface along any field there.", "check_against_measurements": {"summary": "The valence offsets were compared with published measurements on 103 pairs, whatever face was measured, and the conduction offsets on 40, many of them derived from measured gaps. They were 0.91 and 0.93 eV off (root mean square). Half of the valence offsets were within 0.38 eV, but 19 missed by over 1 eV, and the worst by 3.9 eV. Sorted afterwards, those with a face that is said to be made neutral by a partly filled plane, or with a warning of a field, did no better than predicting no change, and those with a gap of over 6 eV were about 1.2 eV off. The work and the dipole are unchecked. About a fifth of the library was added after this comparison: most of its magnets, ordered alloys and semimetals, every crystal of over 24 atoms, and those with Pr, Nd or a noble gas.", "properties": {"valence offset": {"bar": "missed, with a mean error in a change of 0.92 eV, against a bar of 0.35 and 1.76 for predicting no change", "least_change_taken_as_resolved": "0.95 eV"}, "conduction offset": {"bar": "missed, with a mean error in a change of 0.70 eV, against a bar of 0.35 and 1.42 for predicting no change", "least_change_taken_as_resolved": "0.95 eV"}}}, "warnings": ["Under this face, InGaSb₂'s ordered cell has planes with unlike shares of In and Ga, where a random alloy's are alike. So its bare levels and the values belong to this ordering and ending, and needn't be the alloy's.", "InGaSb₂ is a small ordered cell, which stands for a crystal whose mixed atoms are usually disordered. Its gap and band edges may differ from a random one's by a few tenths of an eV.", "Nothing tests how far the two crystals would react in time, or whether this interface could be grown. Other faces, endings or oxygen contents can give very different values."], "caution": "Some of these results are doubtful; see the notes after them.", "substrate": {"formula": "InPS4", "space_group": "I-4", "lattice_lengths_A": [5.637, 5.637, 9.058], "face": "(100)", "cells_in_the_ending": 1, "outer_planes_before_relaxing": "S₂, InP at 1.3 Å, S₂ at 2.6 Å, S₂ at 2.9 Å (the cut goes through a plane of S₃, and leaves it partly filled, with S₂)", "on_the_relaxed_bare_face": "each element's outermost atom lies at a depth of 0.0 Å for S, 1.2 Å for P and 2.0 Å for In", "hse06_gap_eV": 3.47, "r2scan_rvv10_gap_without_spin_orbit_coupling_eV": 2.81, "spin_orbit_coupling_included": true, "bare_ionisation_energy_eV": 7.36, "bare_electron_affinity_eV": 3.89}, "film": {"formula": "InGaSb2", "space_group": "P-4m2", "lattice_lengths_A": [4.445, 4.445, 6.388], "face": "(001)", "cells_in_the_ending": 2, "outer_planes_before_relaxing": "In, Sb₂ at 1.7 Å", "on_the_relaxed_bare_face": "each element's outermost atom lies at a depth of 0.0 Å for In, 0.3 Å for Sb and 1.9 Å for Ga", "note": "The lattice lengths are the unstrained crystal's, and the bare levels the strained film's.", "hse06_gap_eV": 0.11, "r2scan_rvv10_gap_without_spin_orbit_coupling_eV": 0.06, "spin_orbit_coupling_included": true, "bare_ionisation_energy_eV": 4.07, "bare_electron_affinity_eV": 3.95}, "fit": "8 cells of InGaSb₂(001) on 3 of InPS₄(100), with [100] along [001], in 153.2 Å² and 254 atoms; the film is strained by +1.9% and −4.9% in the plane and +1.6% along its normal", "values": {"valence_offset_eV": 2.01, "conduction_offset_eV": -1.34, "work_of_separation_J_per_m2": 0.49, "shortest_distance_across_A": 2.52, "interface_dipole_eV": -1.28, "alignment": "straddling (type I), with the lower conduction edge in InGaSb₂ and the higher valence edge in InGaSb₂"}, "standard_errors": {}, "definitions": {"valence_offset_eV": "The film's valence edge less the substrate's.", "conduction_offset_eV": "The film's conduction edge less the substrate's.", "work_of_separation_J_per_m2": "The energy to part the interface into two relaxed slabs, with the film still strained.", "shortest_distance_across_A": "The shortest distance between an atom of the substrate and one of the film.", "interface_dipole_eV": "How far joining raises the film's levels against the substrate's, from where a common vacuum level puts them."}, "search": ["the learned potential PET-MAD, with D3's dispersion, relaxed 32 placings of 2 pairs of endings, and has a work of separation of 0.46 J/m² for this one", "InPS₄ ends, before relaxing and in one cell of its face, in S₂, InP at 1.3 Å, S₂ at 2.6 Å, S₂ at 2.9 Å (the cut goes through a plane of S₃, and leaves it partly filled, with S₂)", "InGaSb₂(001) is made neutral by a partly filled outer plane, and ends, before relaxing and in 2 cells of its face, in In, Sb₂ at 1.7 Å", "InGaSb₂'s indices are on its ordered cell's axes, and its (001) is the (100) face of its parent zincblende"], "other_endings": ["in the same DFT with InGaSb₂ ending in Ga, Sb₂ at 1.5 Å, which ranks 0.11 J/m² behind: valence offset +1.99 eV, conduction offset −1.37 eV, dipole −1.04 eV and work of separation 0.34 J/m², with a bare ionisation energy of 4.33 eV for InGaSb₂ and Ga–S nearest across (its joined cell's furthest atom, of In, moved 1.30 Å; less sure, for a rearranged joined cell and a rearranged bare slab)"], "bonding": "shortest distance across 2.52 Å (In–S, the film's atom first); contacts within 1.17 times their covalent radii and 0.7 Å of both atoms' shortest: In–S 2.0 per nm² at 2.52–2.62 Å, In–In 1.3 per nm² at 2.85–2.91 Å", "structure": {"cell_A": [[0.0, 9.058, 0.0], [-16.912, 0.0, 0.0], [0.0, 0.0, 60.48]], "symbols": "S S In P S S S S In P S S S S In P S S S S In P S S S S In P S S S S In P S S S S In P S S S S In P S S S S In P S S S S In P S S S S In P S S S S In P S S S S In P S S S S In P S S S S In P S S S S In P S S S S In P S S S S In P S S S S In P S S S S In P S S S S In P S S In Sb Sb Ga Ga Sb Sb In In Sb Sb Ga Ga Sb Sb In In Sb Sb Ga Ga Sb Sb In In Sb Sb Ga Ga Sb Sb In In Sb Sb Ga Ga Sb Sb In In Sb Sb Ga Ga Sb Sb In In Sb Sb Ga Ga Sb Sb In In Sb Sb Ga Ga Sb Sb In In Sb Sb Ga Ga Sb Sb In In Sb Sb Ga Ga Sb Sb In In Sb Sb Ga Ga Sb Sb In In Sb Sb Ga Ga Sb Sb In In Sb Sb Ga Ga Sb Sb In In Sb Sb Ga Ga Sb Sb In In Sb Sb Ga Ga Sb Sb In In Sb Sb Ga Ga Sb Sb In", "substrate_atoms": 126, "positions_from_the_learned_potential_A": [[-7.48, 7.94, 7.64], [-9.93, 5.67, 7.79], [-11.73, 8.21, 9.64], [-8.69, 6.72, 8.8], [-7.2, 5.72, 9.95], [-9.46, 7.91, 10.35], [-10.21, 3.35, 10.45], [-7.04, 1.2, 10.71], [-8.46, 4.53, 11.8], [-11.29, 2.24, 11.79], [-9.94, 1.14, 12.87], [-6.73, 3.34, 13.15], [-7.37, 7.87, 13.27], [-9.8, 5.71, 13.53], [-11.27, 0.0, 14.62], [-8.46, 6.79, 14.62], [-7.11, 5.71, 15.71], [-9.55, 7.87, 15.97], [-10.18, 3.34, 16.09], [-6.99, 1.18, 16.35], [-8.46, 4.53, 17.44], [-11.27, 2.26, 17.44], [-9.93, 1.18, 18.53], [-6.73, 3.34, 18.79], [-7.37, 7.87, 18.91], [-9.8, 5.71, 19.17], [-11.27, 0.0, 20.26], [-8.46, 6.79, 20.26], [-7.11, 5.71, 21.35], [-9.53, 7.9, 21.6], [-10.22, 3.36, 21.72], [-6.96, 1.16, 22.03], [-8.44, 4.5, 23.02], [-11.24, 2.22, 23.08], [-9.81, 1.18, 24.14], [-6.77, 3.37, 24.46], [-7.18, 7.73, 24.73], [-9.74, 5.75, 24.8], [-10.8, 8.15, 25.04], [-8.27, 6.61, 26.07], [-7.34, 5.28, 27.15], [-9.47, 7.96, 27.15], [-1.84, 7.94, 7.64], [-4.3, 5.67, 7.79], [-6.09, 8.21, 9.64], [-3.05, 6.72, 8.8], [-1.56, 5.72, 9.95], [-3.82, 7.91, 10.35], [-4.57, 3.35, 10.45], [-1.4, 1.2, 10.71], [-2.82, 4.53, 11.8], [-5.65, 2.24, 11.79], [-4.31, 1.14, 12.87], [-1.09, 3.34, 13.15], [-1.73, 7.87, 13.27], [-4.17, 5.71, 13.53], [-5.64, 0.0, 14.62], [-2.82, 6.79, 14.62], [-1.47, 5.71, 15.71], [-3.91, 7.87, 15.97], [-4.55, 3.34, 16.09], [-1.35, 1.18, 16.35], [-2.82, 4.53, 17.44], [-5.64, 2.26, 17.44], [-4.29, 1.18, 18.53], [-1.09, 3.34, 18.79], [-1.73, 7.87, 18.91], [-4.17, 5.71, 19.17], [-5.64, 0.0, 20.26], [-2.82, 6.79, 20.26], [-1.47, 5.71, 21.35], [-3.9, 7.9, 21.59], [-4.53, 3.32, 21.82], [-1.33, 1.17, 22.03], [-2.81, 4.58, 23.12], [-5.63, 2.25, 23.15], [-4.42, 1.2, 24.4], [-1.14, 3.33, 24.5], [-1.37, 7.74, 24.72], [-4.21, 6.09, 24.54], [-6.05, 0.39, 26.18], [-2.83, 6.84, 25.81], [-2.18, 5.35, 27.05], [-3.72, 8.29, 27.06], [-13.12, 7.94, 7.64], [-15.57, 5.67, 7.79], [-0.46, 8.21, 9.64], [-14.33, 6.72, 8.8], [-12.84, 5.72, 9.95], [-15.1, 7.91, 10.35], [-15.84, 3.35, 10.45], [-12.68, 1.2, 10.71], [-14.09, 4.53, 11.8], [-0.01, 2.24, 11.79], [-15.58, 1.14, 12.87], [-12.37, 3.34, 13.15], [-13.0, 7.87, 13.27], [-15.44, 5.71, 13.53], [0.0, 0.0, 14.62], [-14.09, 6.79, 14.62], [-12.74, 5.71, 15.71], [-15.18, 7.87, 15.97], [-15.82, 3.34, 16.09], [-12.62, 1.18, 16.35], [-14.09, 4.53, 17.44], [0.0, 2.26, 17.44], [-15.56, 1.18, 18.53], [-12.37, 3.34, 18.79], [-13.0, 7.87, 18.91], [-15.44, 5.71, 19.17], [0.0, 0.0, 20.26], [-14.09, 6.79, 20.26], [-12.74, 5.71, 21.35], [-15.19, 7.87, 21.6], [-15.84, 3.36, 21.81], [-12.59, 1.12, 22.03], [-14.05, 4.49, 23.1], [-0.01, 2.25, 23.16], [-15.58, 1.2, 24.28], [-12.32, 3.27, 24.44], [-13.13, 7.94, 24.43], [-15.34, 5.57, 24.95], [-16.89, 0.17, 26.21], [-13.96, 6.74, 25.9], [-12.49, 5.6, 26.78], [-14.93, 7.86, 27.28], [-7.85, 6.53, 52.84], [-7.85, 3.84, 52.8], [-7.85, 0.17, 52.8], [-5.74, 4.26, 51.17], [-5.73, 8.79, 51.18], [-9.98, 2.0, 49.68], [-5.71, 2.0, 49.69], [-7.84, 6.52, 47.88], [-7.84, 1.99, 47.88], [-7.84, 4.26, 46.21], [-7.84, 8.79, 46.21], [-5.73, 4.26, 44.64], [-5.73, 8.79, 44.64], [-9.96, 1.99, 43.19], [-5.73, 1.99, 43.19], [-7.84, 6.52, 41.38], [-7.84, 1.99, 41.38], [-7.84, 4.26, 39.72], [-7.84, 8.79, 39.72], [-5.73, 4.26, 38.15], [-5.73, 8.79, 38.15], [-9.96, 1.99, 36.7], [-5.73, 1.99, 36.7], [-7.84, 6.52, 34.89], [-7.84, 1.99, 34.89], [-7.85, 4.23, 33.24], [-7.83, 8.8, 33.22], [-5.71, 4.35, 31.68], [-5.67, 8.71, 31.68], [-9.88, 1.88, 29.87], [-5.14, 2.02, 30.36], [-7.36, 1.53, 28.52], [-16.31, 6.53, 52.84], [-16.3, 3.84, 52.8], [-16.3, 0.17, 52.8], [-14.19, 4.26, 51.17], [-14.19, 8.79, 51.18], [-1.52, 2.0, 49.68], [-14.16, 2.0, 49.69], [-16.3, 6.52, 47.88], [-16.3, 1.99, 47.88], [-16.3, 4.26, 46.21], [-16.3, 8.79, 46.21], [-14.18, 4.26, 44.64], [-14.18, 8.79, 44.64], [-1.5, 1.99, 43.19], [-14.18, 1.99, 43.19], [-16.3, 6.52, 41.38], [-16.3, 1.99, 41.38], [-16.3, 4.26, 39.72], [-16.3, 8.79, 39.72], [-14.18, 4.26, 38.15], [-14.18, 8.79, 38.15], [-1.5, 1.99, 36.7], [-14.18, 1.99, 36.7], [-16.3, 6.52, 34.89], [-16.3, 1.99, 34.89], [-16.32, 4.23, 33.29], [-16.26, 8.83, 33.31], [-14.28, 4.07, 31.62], [-14.24, 8.88, 31.62], [-2.1, 2.09, 30.41], [-14.23, 1.94, 29.93], [-16.8, 1.51, 28.72], [-12.08, 2.0, 52.84], [-12.07, 8.36, 52.8], [-12.08, 4.7, 52.8], [-9.97, 8.79, 51.17], [-9.96, 4.26, 51.18], [-14.21, 6.53, 49.68], [-9.93, 6.53, 49.69], [-12.07, 1.99, 47.88], [-12.07, 6.52, 47.88], [-12.07, 8.79, 46.21], [-12.07, 4.26, 46.21], [-9.96, 8.79, 44.64], [-9.96, 4.26, 44.64], [-14.18, 6.52, 43.19], [-9.96, 6.52, 43.19], [-12.07, 1.99, 41.38], [-12.07, 6.52, 41.38], [-12.07, 8.79, 39.72], [-12.07, 4.26, 39.72], [-9.96, 8.79, 38.15], [-9.96, 4.26, 38.15], [-14.18, 6.52, 36.7], [-9.96, 6.52, 36.7], [-12.07, 1.99, 34.89], [-12.07, 6.52, 34.89], [-12.03, 8.79, 33.14], [-12.04, 4.22, 33.12], [-9.87, 8.75, 31.5], [-9.86, 4.11, 31.5], [-14.73, 6.48, 30.45], [-9.57, 6.42, 30.12], [-12.24, 6.39, 29.14], [-3.62, 2.0, 52.84], [-3.62, 8.36, 52.8], [-3.62, 4.7, 52.8], [-1.51, 8.79, 51.17], [-1.51, 4.26, 51.18], [-5.75, 6.53, 49.68], [-1.48, 6.53, 49.69], [-3.62, 1.99, 47.88], [-3.62, 6.52, 47.88], [-3.62, 8.79, 46.21], [-3.62, 4.26, 46.21], [-1.5, 8.79, 44.64], [-1.5, 4.26, 44.64], [-5.73, 6.52, 43.19], [-1.5, 6.52, 43.19], [-3.62, 1.99, 41.38], [-3.62, 6.52, 41.38], [-3.62, 8.79, 39.72], [-3.62, 4.26, 39.72], [-1.5, 8.79, 38.15], [-1.5, 4.26, 38.15], [-5.73, 6.52, 36.7], [-1.5, 6.52, 36.7], [-3.62, 1.99, 34.89], [-3.62, 6.52, 34.89], [-3.62, 8.76, 33.31], [-3.63, 4.3, 33.29], [-1.5, 8.84, 31.8], [-1.52, 4.41, 31.74], [-6.08, 6.53, 30.14], [-1.03, 6.66, 30.33], [-3.52, 6.47, 28.93]], "relaxed_positions_A": [[-7.48, 7.94, 7.64], [-9.93, 5.67, 7.79], [-11.73, 8.21, 9.64], [-8.69, 6.72, 8.8], [-7.2, 5.72, 9.95], [-9.46, 7.91, 10.35], [-10.21, 3.35, 10.45], [-7.04, 1.2, 10.71], [-8.46, 4.53, 11.8], [-11.29, 2.24, 11.79], [-9.94, 1.14, 12.87], [-6.73, 3.34, 13.15], [-7.37, 7.87, 13.27], [-9.8, 5.71, 13.53], [-11.27, 0.0, 14.62], [-8.46, 6.79, 14.62], [-7.11, 5.71, 15.71], [-9.55, 7.87, 15.97], [-10.18, 3.34, 16.09], [-6.99, 1.18, 16.35], [-8.46, 4.53, 17.44], [-11.27, 2.26, 17.44], [-9.93, 1.18, 18.53], [-6.73, 3.34, 18.79], [-7.37, 7.87, 18.91], [-9.8, 5.71, 19.17], [-11.27, 0.0, 20.26], [-8.46, 6.79, 20.26], [-7.11, 5.71, 21.35], [-9.53, 7.9, 21.6], [-10.23, 3.38, 21.7], [-6.97, 1.18, 22.0], [-8.46, 4.5, 23.03], [-11.25, 2.23, 23.06], [-9.82, 1.18, 24.08], [-6.76, 3.37, 24.45], [-7.2, 7.74, 24.7], [-9.77, 5.75, 24.78], [-10.81, 8.16, 25.02], [-8.28, 6.62, 26.05], [-7.33, 5.31, 27.12], [-9.5, 7.98, 27.11], [-1.84, 7.94, 7.64], [-4.3, 5.67, 7.79], [-6.09, 8.21, 9.64], [-3.05, 6.72, 8.8], [-1.56, 5.72, 9.95], [-3.82, 7.91, 10.35], [-4.57, 3.35, 10.45], [-1.4, 1.2, 10.71], [-2.82, 4.53, 11.8], [-5.65, 2.24, 11.79], [-4.31, 1.14, 12.87], [-1.09, 3.34, 13.15], [-1.73, 7.87, 13.27], [-4.17, 5.71, 13.53], [-5.64, 0.0, 14.62], [-2.82, 6.79, 14.62], [-1.47, 5.71, 15.71], [-3.91, 7.87, 15.97], [-4.55, 3.34, 16.09], [-1.35, 1.18, 16.35], [-2.82, 4.53, 17.44], [-5.64, 2.26, 17.44], [-4.29, 1.18, 18.53], [-1.09, 3.34, 18.79], [-1.73, 7.87, 18.91], [-4.17, 5.71, 19.17], [-5.64, 0.0, 20.26], [-2.82, 6.79, 20.26], [-1.47, 5.71, 21.35], [-3.91, 7.9, 21.59], [-4.52, 3.32, 21.79], [-1.35, 1.18, 22.0], [-2.82, 4.58, 23.13], [-5.63, 2.25, 23.13], [-4.43, 1.18, 24.37], [-1.14, 3.33, 24.49], [-1.37, 7.73, 24.7], [-4.23, 6.09, 24.51], [-6.09, 0.4, 26.17], [-2.83, 6.83, 25.8], [-2.2, 5.33, 27.03], [-3.73, 8.27, 27.05], [-13.12, 7.94, 7.64], [-15.57, 5.67, 7.79], [-0.46, 8.21, 9.64], [-14.33, 6.72, 8.8], [-12.84, 5.72, 9.95], [-15.1, 7.91, 10.35], [-15.84, 3.35, 10.45], [-12.68, 1.2, 10.71], [-14.09, 4.53, 11.8], [-0.01, 2.24, 11.79], [-15.58, 1.14, 12.87], [-12.37, 3.34, 13.15], [-13.0, 7.87, 13.27], [-15.44, 5.71, 13.53], [0.0, 0.0, 14.62], [-14.09, 6.79, 14.62], [-12.74, 5.71, 15.71], [-15.18, 7.87, 15.97], [-15.82, 3.34, 16.09], [-12.62, 1.18, 16.35], [-14.09, 4.53, 17.44], [0.0, 2.26, 17.44], [-15.56, 1.18, 18.53], [-12.37, 3.34, 18.79], [-13.0, 7.87, 18.91], [-15.44, 5.71, 19.17], [0.0, 0.0, 20.26], [-14.09, 6.79, 20.26], [-12.74, 5.71, 21.35], [-15.19, 7.87, 21.61], [-15.84, 3.35, 21.78], [-12.62, 1.13, 22.0], [-14.07, 4.5, 23.11], [-0.01, 2.25, 23.13], [-15.6, 1.19, 24.24], [-12.33, 3.26, 24.44], [-13.13, 7.91, 24.4], [-15.37, 5.57, 24.95], [-16.91, 0.18, 26.2], [-13.96, 6.72, 25.89], [-12.5, 5.59, 26.77], [-14.92, 7.89, 27.23], [-7.83, 6.53, 52.88], [-7.83, 3.83, 52.84], [-7.83, 0.17, 52.83], [-5.72, 4.26, 51.21], [-5.72, 8.79, 51.21], [-9.96, 2.0, 49.72], [-5.69, 1.99, 49.72], [-7.83, 6.52, 47.92], [-7.83, 1.99, 47.92], [-7.83, 4.26, 46.25], [-7.83, 8.78, 46.25], [-5.71, 4.26, 44.68], [-5.71, 8.78, 44.68], [-9.94, 1.99, 43.23], [-5.71, 1.99, 43.23], [-7.83, 6.52, 41.42], [-7.83, 1.99, 41.42], [-7.83, 4.26, 39.76], [-7.83, 8.78, 39.76], [-5.71, 4.26, 38.19], [-5.71, 8.78, 38.19], [-9.94, 1.99, 36.74], [-5.71, 1.99, 36.74], [-7.83, 6.52, 34.93], [-7.83, 1.99, 34.93], [-7.84, 4.22, 33.27], [-7.82, 8.8, 33.25], [-5.7, 4.36, 31.73], [-5.65, 8.72, 31.71], [-9.91, 1.87, 29.9], [-5.15, 2.03, 30.36], [-7.35, 1.51, 28.55], [-16.29, 6.53, 52.88], [-16.29, 3.83, 52.84], [-16.29, 0.17, 52.83], [-14.18, 4.26, 51.21], [-14.17, 8.79, 51.21], [-1.51, 2.0, 49.72], [-14.15, 1.99, 49.72], [-16.28, 6.52, 47.92], [-16.28, 1.99, 47.92], [-16.28, 4.26, 46.25], [-16.28, 8.78, 46.25], [-14.17, 4.26, 44.68], [-14.17, 8.78, 44.68], [-1.49, 1.99, 43.23], [-14.17, 1.99, 43.23], [-16.28, 6.52, 41.42], [-16.28, 1.99, 41.42], [-16.28, 4.26, 39.76], [-16.28, 8.78, 39.76], [-14.17, 4.26, 38.19], [-14.17, 8.78, 38.19], [-1.49, 1.99, 36.74], [-14.17, 1.99, 36.74], [-16.28, 6.52, 34.93], [-16.28, 1.99, 34.93], [-16.31, 4.21, 33.32], [-16.27, 8.84, 33.34], [-14.27, 4.05, 31.68], [-14.24, 8.89, 31.67], [-2.09, 2.08, 30.41], [-14.21, 1.94, 29.95], [-16.81, 1.54, 28.71], [-12.06, 2.0, 52.88], [-12.06, 8.36, 52.84], [-12.06, 4.69, 52.83], [-9.95, 8.79, 51.21], [-9.95, 4.26, 51.21], [-14.19, 6.53, 49.72], [-9.92, 6.52, 49.72], [-12.06, 1.99, 47.92], [-12.06, 6.52, 47.92], [-12.06, 8.78, 46.25], [-12.06, 4.26, 46.25], [-9.94, 8.78, 44.68], [-9.94, 4.26, 44.68], [-14.17, 6.52, 43.23], [-9.94, 6.52, 43.23], [-12.06, 1.99, 41.42], [-12.06, 6.52, 41.42], [-12.06, 8.78, 39.76], [-12.06, 4.26, 39.76], [-9.94, 8.78, 38.19], [-9.94, 4.26, 38.19], [-14.17, 6.52, 36.74], [-9.94, 6.52, 36.74], [-12.06, 1.99, 34.93], [-12.06, 6.52, 34.93], [-12.03, 8.79, 33.19], [-12.04, 4.21, 33.17], [-9.88, 8.74, 31.56], [-9.88, 4.09, 31.56], [-14.69, 6.48, 30.5], [-9.61, 6.4, 30.18], [-12.24, 6.4, 29.14], [-3.61, 2.0, 52.88], [-3.6, 8.36, 52.84], [-3.61, 4.69, 52.83], [-1.49, 8.79, 51.21], [-1.49, 4.26, 51.21], [-5.74, 6.53, 49.72], [-1.46, 6.52, 49.72], [-3.6, 1.99, 47.92], [-3.6, 6.52, 47.92], [-3.6, 8.78, 46.25], [-3.6, 4.26, 46.25], [-1.49, 8.78, 44.68], [-1.49, 4.26, 44.68], [-5.71, 6.52, 43.23], [-1.49, 6.52, 43.23], [-3.6, 1.99, 41.42], [-3.6, 6.52, 41.42], [-3.6, 8.78, 39.76], [-3.6, 4.26, 39.76], [-1.49, 8.78, 38.19], [-1.49, 4.26, 38.19], [-5.71, 6.52, 36.74], [-1.49, 6.52, 36.74], [-3.6, 1.99, 34.93], [-3.6, 6.52, 34.93], [-3.6, 8.76, 33.34], [-3.61, 4.31, 33.32], [-1.49, 8.83, 31.81], [-1.5, 4.41, 31.77], [-6.02, 6.53, 30.16], [-0.98, 6.65, 30.33], [-3.48, 6.48, 28.95]], "largest_force_eV_per_A": 0.076}, "notes_on_the_results": {"known_limit": "Our DFT code often warns that a k-mesh, which is shifted off Γ, lacks the crystal's symmetry. For 107 bulk crystals with that warning, the HSE06 gaps were within 0.1 eV of VASP's. Its effect on the slabs is untested. ", "warnings": ["InPS₄'s bare levels, and so the dipole, are those of its partly filled plane, and may be far from a real surface's. So may the line-up, where the crystals hardly bond.", "InGaSb₂'s bare levels, and so the dipole, are those of its partly filled plane, and may be far from a real surface's. So may the line-up, where the crystals hardly bond.", "r²SCAN inverts InGaSb₂'s bands, at least with spin–orbit coupling, so its shifts are those of its p and s levels at Γ, which were told apart once beforehand. Its edges are less sure for that.", "The joined cell has rearranged, moving an atom of In in InPS₄ by 1.3 Å, and another search could end elsewhere.", "Alone, the slab of InGaSb₂ has rearranged, moving an atom of In by 1.4 Å. Its bare levels are that slab's, and the work is measured against it."]}, "run_times": ["structure search with the learned potential PET-MAD and D3 (254 atoms): 622 s on 16 vCPUs (AMD EPYC).", "r²SCAN+rVV10 potentials and edges of a bulk crystal in our DFT code, 2 runs (4 to 6 atoms): 4 to 9 s each on 16 vCPUs (AMD EPYC).", "HSE06 band edges of a bulk crystal in our DFT code, 2 runs (4 to 6 atoms): 6 to 31 s each on 16 vCPUs (AMD EPYC, Intel Xeon).", "r²SCAN+rVV10 relaxation of a slab in our DFT code, 6 runs (126 to 254 atoms): 195 to 3,771 s each on 16 vCPUs (Intel Xeon).", "r²SCAN+rVV10 single point of a slab in our DFT code, 2 runs (254 atoms): 359 to 407 s each on 60 vCPUs (Intel Xeon).", "r²SCAN+rVV10 single point of a slab in our DFT code, 3 runs (126 to 128 atoms): 247 to 440 s each on 16 vCPUs (Intel Xeon)."]}